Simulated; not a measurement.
{"title": "Electromigration barriers: the Ni antisite with a vacancy in Ni5Al3", "crystal": {"formula": "Ni5Al3", "structure": "space group Cmmm", "space group": "Cmmm (65)", "r²SCAN conventional cell's edges in Å, and its angles": [6.577, 7.402, 3.728, 90.0, 90.0, 90.0]}, "method": "Plane-wave PAW DFT in our DFT code, in a periodic cell of 128 sites, at the perfect crystal's lattice at 0 K, with no spin–orbit coupling or zero-point energy. The learned potential PET-MAD proposed the starting structures, and gives none of the values. Structures and vibrations are r²SCAN's, without spin, with 0.25 eV of Gaussian smearing and k-points about 0.25 Å⁻¹ apart. Energies are single points on an interpolated mesh that is three times as fine, extrapolated from 0.15 eV of smearing to none, each with a search for lower electronic and magnetic states at 0.32 Å⁻¹. PBEsol and RPBE take those structures, scaled to their own volumes of the crystal. The smooth cutoff's middle is 480 eV in r²SCAN and 360 eV in the others. Each energy is corrected to zero pressure, by r²SCAN's stress and bulk modulus. The vibrations of form 3, form 2, form 4, form 5, the saddle of hop 6, the saddle of hop 7, the saddle of hop 16 and the saddle of hop 19 were run separately, in 122 minutes on an H100, and aren't among its listed runs.", "lab_check": "This method missed its lab check. The main method differed from the measured values of 12 energies of vacancies' formation and migration by 12% on average; 5 elements' activation energies of self-diffusion by 3% on average; 5 elements' diffusion coefficients at high temperatures by a factor of 6.9 on average (all too low); 7 tracers' activation energies in compounds by 27% on average (5 too high); and 4 tracers' diffusion coefficients in compounds by a factor of 110 on average (all too low). Those are in Al, Co, Cu, Mo, MoSi2, Ni2Si, Ni3Al, NiAl, TiAl and W, and we found no firm value for Ru, Rh or Ir. Only the compounds' tracers were outside our limits. Compounds were taken as exactly stoichiometric, though a slight excess of one element can move their energies by more than these misses.", "our_tests": "In r²SCAN, in five or six crystals of high symmetry, cells of over twice the size moved 24 single defects' formation energies by 2% on average (0.13 eV at most), and 10 vacancies' barriers by 2% (0.08 eV). One of those cells' 9 searches for an interstitial missed its lowest form, by 0.2 eV. Denser k-points moved such energies by under 1% on average, and prefactors by up to threefold. A second search, on another potential, repeated 20 of 20 defects' barriers, and VASP's single points differed on 13 by under 1% on average (0.04 eV at most). A search can still miss a lower form or route. ", "about": "As this defect travels it carries 2 Al atoms the other way and 1 Ni atom with it. A migration barrier is the highest saddle of the lowest route found on which the defect advances without end, over the lowest form that has the same atoms, which needn't lie on that route. How much it carries depends on its number too, so the activation energy adds its formation energy, with atoms taken from or given to the bulk. That is an effective energy at 300 °C, with the chemical potentials that the bulk's single defects set at the exact composition. Rates are from classical harmonic transition-state theory, with the forms in equilibrium with each other, and are poor for barriers under about 0.15 eV. All methods use r²SCAN's vibrations of all the free atoms, in which any mode under 1.0 THz counts as that, but for a saddle's unstable one. Diffusion is that of a walk on the listed hops. A hop with no prefactor of its own takes that of r²SCAN's limiting one, and a form with no vibrations of its own takes the entropy of r²SCAN's lowest. The walk's count of parallel paths can be threefold off. The temperatures stand for a working chip, an accelerated test and the hottest step in making its wiring, at zero pressure. The current's force isn't calculated here. Lengths are in Å, volumes in Å³, charges in e and moments in μB. Bader charges are rough, and are left out where the program found their basins unstable.", "search": {"about": "The potential tried hops of near atoms of either element into an empty site, and of two in a chain where one alone fell back. The defect had to stay within about 5 Å across, with at most three further misplaced atoms or empty sites. It sought no saddle over 7 eV. r²SCAN screened the likely hops by single points, and refined the lowest routes by climbing-image elastic bands.", "on the potential": {"forms": 656, "elastic bands": 836}, "in r²SCAN": {"single points": 64, "relaxations": 21, "elastic bands": 19}}, "effective formation energy of its lowest form, eV": {"r²SCAN": 2.03, "PBEsol": 1.99, "RPBE": 1.79, "spread": "0.24 eV, or 12% of their mean size"}, "binding energy of form 1 against its parts far apart (Al vacancy and Ni on Al's site), in eV, positive if bound": {"r²SCAN": -0.06, "PBEsol": -0.06, "RPBE": -0.05}, "supercell": [[-6.5772, 7.4016, -7.4559], [-6.5772, -7.4016, 7.4559], [6.5772, 7.4016, 7.4559]], "perfect crystal, in r²SCAN": {"Al": {"mean Bader charge": 2.01, "mean Bader volume": 5.2}, "Ni": {"mean Bader charge": -1.2, "mean Bader volume": 15.06}}, "forms, with energies over each method's lowest": [{"form": 1, "energy, eV": {"r²SCAN": 0.0, "PBEsol": 0.09, "RPBE": 0.0}, "in r²SCAN": {"parts": [{"part": "Al vacancy", "site's multiplicity and symmetry": "2, mmm", "neighbours": {"Ni": "2 at 2.29, 2 at 2.37, 4 at 2.44", "Al": "4 at 2.71"}, "neighbours in the perfect cell": {"Ni": "4 at 2.38, 4 at 2.48", "Al": "4 at 2.78"}}, {"part": "Ni on Al's site", "site's multiplicity and symmetry": "2, mmm", "neighbours": {"Ni": "4 at 2.42, 4 at 2.48", "Al": "2 at 2.62, 2 at 2.70"}}], "the parts' distances from each other, from an antisite's lattice site": [3.73], "structure": {"elements, in order": "Al46Ni81", "positions": [[3.2885, 5.471, 9.2878], [-3.288, 1.9302, 1.8319], [-3.2883, -2.0139, 5.54], [-3.2887, 2.0138, 5.54], [-6.5545, -3.6787, 3.7277], [0.0164, 1.6464, 13.0498], [-6.5648, -1.6279, 5.5808], [-0.0014, 3.6948, -0.0003], [0.0176, 1.6346, 1.8715], [0.0045, 5.7573, 1.8647], [-0.0227, 3.679, 3.7277], [-0.0124, 1.6281, 5.5808], [-0.0164, 5.7553, 5.5937], [0.0016, 3.7069, 7.4555], [-0.0045, 1.6444, 9.3205], [-6.5945, -1.6345, 1.8716], [-3.2886, 0.0, 7.4067], [-3.2885, -2.0532, 9.3229], [-3.2885, 2.0533, 9.3229], [3.2887, 7.4016, 3.7616], [3.2886, 5.4182, 5.6731], [-3.2882, 1.9833, -1.7828], [-6.5998, 3.7227, -3.7282], [-0.0163, 9.0478, 5.5939], [-6.5896, 5.7736, -1.8751], [-6.5755, 3.6948, -0.0003], [-6.5947, 1.6345, 1.8715], [-6.5816, 5.7572, 1.8647], [-9.8658, 0.0, -0.0089], [-3.2886, 5.3243, 9.3263], [-9.8658, 2.0773, 1.8705], [-3.2887, 7.4016, -3.7137], [-3.2886, 5.3292, -1.8487], [-3.2887, 9.4741, -1.8488], [-3.2885, 7.4016, 0.0088], [-3.2886, 5.3343, 1.8583], [-3.2885, 9.4689, 1.8583], [-3.2887, 7.4016, 3.7156], [-3.2885, 5.3278, 5.5763], [-9.8659, 2.0738, -1.8797], [-6.5545, 3.6787, 3.7277], [-6.5647, 1.6279, 5.5808], [-6.5608, 5.7552, 5.5938], [-0.0015, 11.1083, -0.0004], [0.0045, 9.0459, 1.8647], [-6.5595, 5.767, -5.5844], [-6.6184, 0.0001, 0.0037], [-4.9689, 1.8287, 0.0101], [1.6082, 5.5731, 7.4658], [-4.8206, 0.0001, 1.9193], [-1.7565, 0.0, 1.9192], [-6.6109, 0.0001, 3.7267], [-4.9181, 1.8112, 3.7102], [-4.9183, -1.8112, 3.7102], [-4.7376, 0.0, 5.4949], [-1.8395, -0.0001, 5.4948], [-3.2886, 3.668, -3.7033], [-8.2417, -1.8606, 3.7374], [-1.6391, 1.8469, 11.1957], [-8.0581, -3.7099, 5.589], [-5.0857, -3.6874, 5.5943], [-3.2887, 3.6741, 0.0098], [-1.6405, 5.5441, -0.0007], [-1.6082, 1.8289, 0.0098], [-1.4953, 3.6825, 1.8566], [1.4785, 3.7073, 1.8711], [-3.2886, 3.657, 3.7006], [-1.6514, 5.5395, 3.7198], [-1.6587, 1.8113, 3.7102], [-1.4915, 3.6876, 5.5943], [1.481, 3.7102, 5.589], [-3.2886, 3.6839, 7.4475], [-1.6598, 5.5423, 7.456], [-1.6489, 1.8479, 7.4466], [-1.4784, 3.6945, 9.3269], [1.4954, 3.7192, 9.3125], [0.0103, 7.4016, -0.0033], [-4.9282, 1.8478, 7.4468], [-4.9282, -1.8477, 7.4466], [-4.7496, 0.0, 9.3159], [-1.8274, 0.0, 9.3159], [-0.0064, 7.4016, 3.73], [1.6392, 9.2485, 3.7399], [1.6394, 5.5547, 3.7399], [1.7655, 7.4017, 5.6219], [4.8119, 7.4016, 5.6219], [-3.2885, -3.657, 3.7007], [-1.6589, -1.811, 3.71], [-1.6512, 9.2637, 3.7198], [-8.0685, 3.7138, -1.8616], [-5.0961, 3.6914, -1.8669], [-3.2886, -3.6837, 7.4475], [-1.6488, -1.8477, 7.4467], [-8.2373, 1.8593, 0.0001], [-8.0556, 3.7072, 1.8711], [-5.0817, 3.6821, 1.8567], [0.0412, 0.0001, 0.0037], [-4.9172, -5.5423, 7.456], [-4.9173, 5.5423, 7.4559], [-11.3163, 0.0001, 1.8669], [-8.4154, -0.0001, 1.867], [0.0338, 0.0, 3.7267], [1.6644, 1.8608, 3.7374], [-4.9128, 5.5408, -3.7184], [-4.7601, 7.4016, -1.85], [-1.8171, 7.4016, -1.8501], [-0.0103, 0.0, 7.4525], [1.6405, 1.8575, 7.4552], [-4.9367, 5.5442, -0.0007], [-4.7739, 7.4017, 1.8608], [-1.8033, 7.4016, 1.8608], [0.0065, 0.0, 11.1859], [1.6512, 1.8622, 11.1757], [-4.9258, 5.5394, 3.7198], [-4.7547, 7.4016, 5.5807], [-1.8225, 7.4016, 5.5807], [3.2886, 3.7336, 3.7526], [-1.6392, -1.8469, 11.1957], [-8.2416, 1.8607, 3.7375], [-8.0581, 3.7101, 5.589], [-5.0857, 3.6877, 5.5943], [3.2886, 3.7275, 7.4656], [4.969, 5.573, 7.4658], [-1.6405, 9.2591, -0.0007], [-1.4953, 11.121, 1.8566], [1.4785, 11.0959, 1.8711], [-3.2884, -0.0001, 0.0539]]}}}, {"form": 2, "energy, eV": {"r²SCAN": 0.0, "PBEsol": 0.09, "RPBE": 0.0}, "in r²SCAN": {"parts": [{"part": "Al vacancy", "site's multiplicity and symmetry": "2, mmm"}, {"part": "Ni on Al's site", "site's multiplicity and symmetry": "2, mmm"}], "the parts' distances from each other, from an antisite's lattice site": [4.95], "its vibrations' entropy over form 1's, with thermal expansion, in k": 0.1, "its share of these defects at 300 °C": 0.3}}, {"form": 3, "energy, eV": {"r²SCAN": 0.01, "PBEsol": 0.0, "RPBE": 0.05}, "in r²SCAN": {"parts": [{"part": "Ni vacancy", "site's multiplicity and symmetry": "4, 2mm"}, {"part": "Ni on Al's site", "site's multiplicity and symmetry": "2, mmm"}, {"part": "Ni on Al's site", "site's multiplicity and symmetry": "2, mmm"}], "the parts' distances from each other, from an antisite's lattice site": [4.52, 4.52, 3.73], "its vibrations' entropy over form 1's, with thermal expansion, in k": 0.4, "its share of these defects at 300 °C": 0.36}}, {"form": 4, "energy, eV": {"r²SCAN": 0.05, "PBEsol": 0.06, "RPBE": 0.06}, "in r²SCAN": {"parts": [{"part": "Ni vacancy", "site's multiplicity and symmetry": "4, 2mm"}, {"part": "Ni on Al's site", "site's multiplicity and symmetry": "2, mmm"}, {"part": "Ni on Al's site", "site's multiplicity and symmetry": "2, mmm"}], "the parts' distances from each other, from an antisite's lattice site": [2.38, 2.38, 3.73], "its vibrations' entropy over form 1's, with thermal expansion, in k": 0.7, "its share of these defects at 300 °C": 0.11}}, {"form": 5, "energy, eV": {"r²SCAN": 0.13, "PBEsol": 0.13, "RPBE": 0.15}, "in r²SCAN": {"parts": [{"part": "Ni vacancy", "site's multiplicity and symmetry": "4, 2mm"}, {"part": "Ni on Al's site", "site's multiplicity and symmetry": "2, mmm"}, {"part": "Ni on Al's site", "site's multiplicity and symmetry": "2, mmm"}], "the parts' distances from each other, from an antisite's lattice site": [2.38, 4.52, 4.95], "its vibrations' entropy over form 1's, with thermal expansion, in k": 0.7, "its share of these defects at 300 °C": 0.09}}, {"form": 6, "energy, eV": {"r²SCAN": 0.15, "PBEsol": 0.17, "RPBE": 0.16}, "in r²SCAN": {"parts": [{"part": "Ni vacancy", "site's multiplicity and symmetry": "4, ..2/m"}, {"part": "Ni on Al's site", "site's multiplicity and symmetry": "2, mmm"}, {"part": "Ni on Al's site", "site's multiplicity and symmetry": "2, mmm"}], "the parts' distances from each other, from an antisite's lattice site": [2.48, 2.48, 4.95]}}, {"form": 7, "energy, eV": {"r²SCAN": 0.36, "PBEsol": 0.52, "RPBE": 0.37}, "in r²SCAN": {"parts": [{"part": "Al vacancy", "site's multiplicity and symmetry": "4, m2m"}, {"part": "Ni on Al's site", "site's multiplicity and symmetry": "2, mmm"}], "the parts' distances from each other, from an antisite's lattice site": [4.12]}}, {"form": 8, "energy, eV": {"r²SCAN": 0.64, "PBEsol": 0.82, "RPBE": 0.63}, "in r²SCAN": {"parts": [{"part": "Al vacancy", "site's multiplicity and symmetry": "4, m2m"}, {"part": "Ni on Al's site", "site's multiplicity and symmetry": "2, mmm"}], "the parts' distances from each other, from an antisite's lattice site": [2.78]}}, {"form": 9, "energy, eV": {"r²SCAN": 0.65, "PBEsol": 0.74, "RPBE": 0.63}, "in r²SCAN": {"parts": [{"part": "Al vacancy", "site's multiplicity and symmetry": "4, m2m"}, {"part": "Al on Ni's site", "site's multiplicity and symmetry": "4, 2mm"}, {"part": "Ni on Al's site", "site's multiplicity and symmetry": "2, mmm"}, {"part": "Ni on Al's site", "site's multiplicity and symmetry": "2, mmm"}], "the parts' distances from each other, from an antisite's lattice site": [2.44, 4.12, 4.12, 2.38, 2.38, 3.73]}}, {"form": 10, "energy, eV": {"r²SCAN": 0.66, "PBEsol": 0.68, "RPBE": 0.61}, "in r²SCAN": {"parts": [{"part": "Ni vacancy", "site's multiplicity and symmetry": "4, ..2/m"}, {"part": "Ni on Al's site", "site's multiplicity and symmetry": "2, mmm"}, {"part": "Ni on Al's site", "site's multiplicity and symmetry": "4, m2m"}], "the parts' distances from each other, from an antisite's lattice site": [2.48, 2.49, 4.12]}}, {"form": 11, "energy, eV": {"r²SCAN": 0.82, "PBEsol": 0.85, "RPBE": 0.76}, "in r²SCAN": {"parts": [{"part": "Ni vacancy", "site's multiplicity and symmetry": "4, 2mm"}, {"part": "Ni on Al's site", "site's multiplicity and symmetry": "2, mmm"}, {"part": "Ni on Al's site", "site's multiplicity and symmetry": "4, m2m"}], "the parts' distances from each other, from an antisite's lattice site": [2.38, 2.44, 4.12]}}, {"form": 12, "energy, eV": {"r²SCAN": 0.83, "PBEsol": 0.97, "RPBE": 0.8}, "in r²SCAN": {"parts": [{"part": "Al vacancy", "site's multiplicity and symmetry": "4, m2m"}, {"part": "Al on Ni's site", "site's multiplicity and symmetry": "2, mmm"}, {"part": "Ni on Al's site", "site's multiplicity and symmetry": "4, m2m"}, {"part": "Ni on Al's site", "site's multiplicity and symmetry": "2, mmm"}], "the parts' distances from each other, from an antisite's lattice site": [2.48, 3.27, 4.12, 2.48, 3.29, 4.12]}}, {"form": 13, "energy, eV": {"r²SCAN": 0.84, "PBEsol": 0.94, "RPBE": 0.8}, "in r²SCAN": {"parts": [{"part": "Ni vacancy", "site's multiplicity and symmetry": "2, mmm"}, {"part": "Ni on Al's site", "site's multiplicity and symmetry": "4, m2m"}, {"part": "Ni on Al's site", "site's multiplicity and symmetry": "2, mmm"}], "the parts' distances from each other, from an antisite's lattice site": [2.48, 3.29, 4.12]}}, {"form": 14, "energy, eV": {"r²SCAN": 0.91, "PBEsol": 1.03, "RPBE": 0.88}, "in r²SCAN": {"parts": [{"part": "Al vacancy", "site's multiplicity and symmetry": "4, m2m"}, {"part": "Al on Ni's site", "site's multiplicity and symmetry": "4, ..2/m"}, {"part": "Ni on Al's site", "site's multiplicity and symmetry": "2, mmm"}, {"part": "Ni on Al's site", "site's multiplicity and symmetry": "2, mmm"}], "the parts' distances from each other, from an antisite's lattice site": [2.49, 4.12, 2.78, 2.48, 2.48, 4.95]}}, {"form": 15, "energy, eV": {"r²SCAN": 1.05, "PBEsol": 1.09, "RPBE": 0.97}, "in r²SCAN": {"parts": [{"part": "Ni vacancy", "site's multiplicity and symmetry": "4, ..2/m"}, {"part": "Ni on Al's site", "site's multiplicity and symmetry": "2, mmm"}, {"part": "Ni on Al's site", "site's multiplicity and symmetry": "4, m2m"}], "the parts' distances from each other, from an antisite's lattice site": [2.48, 2.49, 2.78]}}, {"form": 16, "energy, eV": {"r²SCAN": 1.09, "PBEsol": 1.14, "RPBE": 0.98}, "in r²SCAN": {"parts": [{"part": "Al vacancy", "site's multiplicity and symmetry": "2, mmm"}, {"part": "Al on Ni's site", "site's multiplicity and symmetry": "4, 2mm"}, {"part": "Ni on Al's site", "site's multiplicity and symmetry": "2, mmm"}, {"part": "Ni on Al's site", "site's multiplicity and symmetry": "4, m2m"}], "the parts' distances from each other, from an antisite's lattice site": [2.38, 3.73, 4.12, 2.38, 2.44, 4.12]}}, {"form": 17, "energy, eV": {"r²SCAN": 1.1, "PBEsol": 1.09, "RPBE": 0.98}, "in r²SCAN": {"parts": [{"part": "Ni vacancy", "site's multiplicity and symmetry": "4, 2mm"}, {"part": "Al on Ni's site", "site's multiplicity and symmetry": "4, 2mm"}, {"part": "Ni on Al's site", "site's multiplicity and symmetry": "2, mmm"}, {"part": "Ni on Al's site", "site's multiplicity and symmetry": "2, mmm"}, {"part": "Ni on Al's site", "site's multiplicity and symmetry": "4, m2m"}], "the parts' distances from each other, from an antisite's lattice site": [2.95, 2.38, 2.38, 5.03, 2.38, 2.38, 2.44, 3.73, 4.12, 4.12]}}, {"form": 18, "energy, eV": {"r²SCAN": 1.24, "PBEsol": 1.27, "RPBE": 1.14}, "in r²SCAN": {"parts": [{"part": "Ni vacancy", "site's multiplicity and symmetry": "4, 2mm"}, {"part": "Al on Ni's site", "site's multiplicity and symmetry": "2, mmm"}, {"part": "Ni on Al's site", "site's multiplicity and symmetry": "4, m2m"}, {"part": "Ni on Al's site", "site's multiplicity and symmetry": "4, m2m"}, {"part": "Ni on Al's site", "site's multiplicity and symmetry": "2, mmm"}], "the parts' distances from each other, from an antisite's lattice site": [2.6, 2.44, 2.44, 2.38, 2.48, 2.48, 3.29, 3.27, 4.12, 4.12]}}, {"form": 19, "energy, eV": {"r²SCAN": 1.24, "PBEsol": 1.25, "RPBE": 1.14}, "in r²SCAN": {"parts": [{"part": "Ni vacancy", "site's multiplicity and symmetry": "4, ..2/m"}, {"part": "Al on Ni's site", "site's multiplicity and symmetry": "4, 2mm"}, {"part": "Ni on Al's site", "site's multiplicity and symmetry": "4, m2m"}, {"part": "Ni on Al's site", "site's multiplicity and symmetry": "2, mmm"}, {"part": "Ni on Al's site", "site's multiplicity and symmetry": "2, mmm"}], "the parts' distances from each other, from an antisite's lattice site": [2.63, 2.49, 4.47, 2.48, 2.44, 2.38, 2.38, 4.12, 4.12, 3.73]}}, {"form": 20, "energy, eV": {"r²SCAN": 1.33, "PBEsol": 1.4, "RPBE": 1.21}, "in r²SCAN": {"parts": [{"part": "Al vacancy", "site's multiplicity and symmetry": "2, mmm"}, {"part": "Al on Ni's site", "site's multiplicity and symmetry": "4, ..2/m"}, {"part": "Ni on Al's site", "site's multiplicity and symmetry": "2, mmm"}, {"part": "Ni on Al's site", "site's multiplicity and symmetry": "4, m2m"}], "the parts' distances from each other, from an antisite's lattice site": [2.48, 4.95, 4.12, 2.48, 2.49, 2.78]}}, {"form": 21, "energy, eV": {"r²SCAN": 1.51, "PBEsol": 1.52, "RPBE": 1.39}, "in r²SCAN": {"parts": [{"part": "Ni vacancy", "site's multiplicity and symmetry": "4, 2mm"}, {"part": "Al on Ni's site", "site's multiplicity and symmetry": "4, ..2/m"}, {"part": "Ni on Al's site", "site's multiplicity and symmetry": "2, mmm"}, {"part": "Ni on Al's site", "site's multiplicity and symmetry": "4, m2m"}, {"part": "Ni on Al's site", "site's multiplicity and symmetry": "2, mmm"}], "the parts' distances from each other, from an antisite's lattice site": [2.63, 4.52, 2.44, 2.38, 2.48, 2.49, 2.48, 2.78, 4.95, 4.12]}}], "hops, with energies likewise": [{"hop": 1, "from form": 4, "to form": 1, "moves": ["Ni goes 2.23 Å along about ⟨102⟩, from Al's site to Ni's site"], "saddle, eV": {"r²SCAN": 0.75, "PBEsol": 0.74, "RPBE": 0.62}}, {"hop": 2, "from form": 9, "to form": 4, "moves": ["Al goes 1.83 Å along about ⟨110⟩, from Ni's site to Al's site"], "saddle, eV": {"r²SCAN": 0.76, "PBEsol": 0.76, "RPBE": 0.67}}, {"hop": 3, "from form": 2, "to form": 6, "moves": ["Ni goes 2.37 Å along about ⟨110⟩, from Ni's site to Al's site"], "saddle, eV": {"r²SCAN": 1.01, "PBEsol": 1.01, "RPBE": 0.86}}, {"hop": 4, "from form": 14, "to form": 6, "moves": ["Al goes 1.97 Å along about ⟨10-2⟩, from Ni's site to Al's site"], "saddle, eV": {"r²SCAN": 1.05, "PBEsol": 1.07, "RPBE": 0.96}}, {"hop": 5, "from form": 11, "to form": 7, "moves": ["Ni goes 2.25 Å along about ⟨110⟩, from Al's site to Ni's site"], "saddle, eV": {"r²SCAN": 1.33, "PBEsol": 1.35, "RPBE": 1.19}}, {"hop": 6, "from form": 16, "to form": 11, "moves": ["Al goes 2.27 Å along about ⟨102⟩, from Ni's site to Al's site"], "saddle, eV": {"r²SCAN": 1.52, "PBEsol": 1.49, "RPBE": 1.33}, "r²SCAN Vineyard prefactor from form 1, THz": 28.0}, {"hop": 7, "from form": 7, "to form": 2, "moves": ["Al goes 2.64 Å along about ⟨012⟩, from Al's site to Al's site"], "saddle, eV": {"r²SCAN": 1.49, "PBEsol": 1.53, "RPBE": 1.34}, "r²SCAN Vineyard prefactor from form 1, THz": 6.4}, {"hop": 8, "from form": 10, "to form": 7, "moves": ["Ni goes 2.35 Å along about ⟨10-2⟩, from Al's site to Ni's site"], "saddle, eV": {"r²SCAN": 1.55, "PBEsol": 1.6, "RPBE": 1.38}}, {"hop": 9, "from form": 13, "to form": 10, "moves": ["Ni goes 2.31 Å along about ⟨1-10⟩, from Ni's site to Ni's site"], "saddle, eV": {"r²SCAN": 1.58, "PBEsol": 1.55, "RPBE": 1.39}}, {"hop": 10, "from form": 16, "to form": 17, "moves": ["Ni goes 2.01 Å along about ⟨10-2⟩, from Ni's site to Al's site"], "saddle, eV": {"r²SCAN": 1.57, "PBEsol": 1.54, "RPBE": 1.36}, "r²SCAN Vineyard prefactor from form 1, THz": 47.0}, {"hop": 11, "from form": 12, "to form": 13, "moves": ["Al goes 2.27 Å along about ⟨012⟩, from Ni's site to Al's site"], "saddle, eV": {"r²SCAN": 1.61, "PBEsol": 1.61, "RPBE": 1.44}}, {"hop": 12, "from form": 8, "to form": 1, "moves": ["Al goes 2.59 Å along about ⟨012⟩, from Al's site to Al's site"], "saddle, eV": {"r²SCAN": 1.58, "PBEsol": 1.64, "RPBE": 1.42}}, {"hop": 13, "from form": 15, "to form": 8, "moves": ["Ni goes 2.3 Å along about ⟨102⟩, from Al's site to Ni's site"], "saddle, eV": {"r²SCAN": 1.67, "PBEsol": 1.72, "RPBE": 1.51}}, {"hop": 14, "from form": 20, "to form": 15, "moves": ["Al goes 2.39 Å along about ⟨110⟩, from Ni's site to Al's site"], "saddle, eV": {"r²SCAN": 1.84, "PBEsol": 1.82, "RPBE": 1.64}}, {"hop": 15, "from form": 12, "to form": 18, "moves": ["Ni goes 2.4 Å along about ⟨1-10⟩, from Ni's site to Al's site"], "saddle, eV": {"r²SCAN": 2.01, "PBEsol": 2.05, "RPBE": 1.79}, "r²SCAN Vineyard prefactor from form 1, THz": 38.0}, {"hop": 16, "from form": 21, "to form": 14, "moves": ["Ni goes 2.38 Å along about ⟨110⟩, from Al's site to Ni's site"], "saddle, eV": {"r²SCAN": 2.05, "PBEsol": 2.06, "RPBE": 1.84}, "r²SCAN Vineyard prefactor from form 1, THz": 31.0}, {"hop": 17, "from form": 19, "to form": 16, "moves": ["Ni goes 2.35 Å along about ⟨110⟩, from Al's site to Ni's site"], "saddle, eV": {"r²SCAN": 2.07, "PBEsol": 2.05, "RPBE": 1.79}, "r²SCAN Vineyard prefactor from form 1, THz": 51.0}, {"hop": 18, "from form": 9, "to form": 19, "moves": ["Ni goes 2.48 Å along about ⟨10-2⟩, from Ni's site to Al's site"], "saddle, eV": {"r²SCAN": 2.06, "PBEsol": 2.09, "RPBE": 1.83}, "r²SCAN Vineyard prefactor from form 1, THz": 35.0}, {"hop": 19, "from form": 20, "to form": 21, "moves": ["Ni goes 2.23 Å along about ⟨102⟩, from Ni's site to Al's site"], "saddle, eV": {"r²SCAN": 2.15, "PBEsol": 2.13, "RPBE": 1.88}, "r²SCAN Vineyard prefactor from form 1, THz": 53.0}], "directions": {"along a": {"the hops in one period of r²SCAN's route, each in some orientation and sense": [17, 6, 5, 7, 3, 3, 7, 5, 6, 17, 18, 2, 1, 1, 2, 18], "limiting hop": {"r²SCAN": 17, "PBEsol": 18, "RPBE": 18}, "migration barrier, eV": {"r²SCAN": 2.07, "PBEsol": 2.09, "RPBE": 1.83, "spread": "0.25 eV, or 13% of their mean size"}, "activation energy, with its formation, eV": {"r²SCAN": 4.09, "PBEsol": 4.07, "RPBE": 3.62, "spread": "0.47 eV, or 12% of their mean size"}, "r²SCAN migration volume": 2.5, "rates": {"r²SCAN unstable mode, i THz": 3.6, "r²SCAN Vineyard prefactor from form 1, in the fixed cell, THz": 51.0, "prefactor with thermal expansion, as used, THz": 170.0, "prefactor in a method with another limiting hop or lowest form, from r²SCAN's vibrations of those, with thermal expansion, as used, THz": {"PBEsol": 79.0, "RPBE": 120.0}, "log10 of the passages over one such saddle each way, per second, over the number of defects in the lowest form": {"100 °C": {"r²SCAN": -13.7, "PBEsol": -14.3, "RPBE": -10.7, "spread": 3.6}, "300 °C": {"r²SCAN": -3.9, "PBEsol": -4.4, "RPBE": -2.1, "spread": 2.3}, "400 °C": {"r²SCAN": -1.2, "PBEsol": -1.7, "RPBE": 0.3, "spread": 2.0}}}, "log10 of the defect's own diffusion coefficient at 300 °C, in cm²/s": {"r²SCAN": -20.0, "PBEsol": -19.9, "RPBE": -17.7}, "limiting saddle, in r²SCAN": {"moving atoms": [{"element": "Ni", "off the straight line": 0.03, "neighbours": {"Al": "1 at 2.32, 2 at 2.39", "Ni": "1 at 2.35, 1 at 2.57, 1 at 2.63, 1 at 2.72, 1 at 2.79"}}], "structure": {"elements, in order": "Al46Ni81", "positions": [[3.37, 5.3376, 9.4547], [-3.2091, 2.0279, 1.9366], [-3.2753, -1.9944, 5.5287], [-3.2678, 2.0072, 5.5161], [-6.6043, -3.643, 3.6901], [-0.0433, 1.6184, 13.0541], [-6.6197, -1.6404, 5.5828], [-0.0327, 3.6789, -0.0159], [-0.0213, 1.621, 1.8427], [0.0012, 5.7724, 1.841], [-0.0016, 3.7091, 3.7174], [0.0354, 1.6656, 5.6072], [0.0842, 5.799, 5.6367], [0.1534, 3.8522, 7.5414], [-0.0014, 1.6576, 9.3215], [-4.9197, -0.051, 2.0413], [-3.2811, 0.0142, 7.4051], [-3.313, -2.0411, 9.2917], [-3.2906, 2.0563, 9.2932], [3.3286, 7.416, 3.7239], [3.2627, 5.3466, 5.557], [-3.2994, 2.0321, -1.833], [-6.5684, 3.6932, -3.7243], [0.0305, 9.0233, 5.6292], [-6.5426, 5.7471, -1.8501], [-6.5207, 3.6649, 0.01], [-6.7177, 1.7354, 1.8658], [-6.5671, 5.7584, 1.858], [-9.8666, -0.0138, -0.0104], [-3.3033, 5.3259, 9.2975], [-9.8608, 2.0531, 1.841], [-3.2933, 7.4012, -3.7419], [-3.287, 5.3357, -1.8727], [-3.3271, 9.49, -1.8518], [-3.3121, 7.4084, 0.0113], [-3.287, 5.3416, 1.882], [-3.2745, 9.4581, 1.8801], [-3.2796, 7.4001, 3.7409], [-3.2676, 5.332, 5.596], [-9.87, 2.0522, -1.8612], [-6.5915, 3.7101, 3.7287], [-6.602, 1.6468, 5.5726], [-6.6201, 5.7775, 5.5967], [-0.0216, 11.1187, -0.0199], [-0.0026, 9.041, 1.8427], [-6.5879, 5.7649, -5.6081], [-6.5492, -0.0254, 0.0592], [-4.844, 1.7181, 0.1008], [0.0344, 5.6151, 9.2973], [-3.2396, 0.0081, 3.6989], [-1.8371, -0.0233, 1.76], [-6.6674, -0.0019, 3.7075], [-4.9685, 1.8522, 3.6994], [-4.9529, -1.8552, 3.7696], [-4.8124, 0.0068, 5.5484], [-1.7342, 0.0063, 5.5804], [-3.2989, 3.6898, -3.7358], [-8.2491, -1.8469, 3.6931], [-1.6459, 1.8612, 11.1823], [-8.0736, -3.7133, 5.5754], [-5.1157, -3.711, 5.5925], [-3.2973, 3.6672, 0.0205], [-1.6701, 5.5487, 0.0], [-1.6865, 1.8203, 0.0082], [-1.4703, 3.7189, 1.8655], [1.4666, 3.6976, 1.8359], [-3.2616, 3.6995, 3.7475], [-1.6219, 5.5606, 3.7415], [-1.5822, 1.8469, 3.7413], [-1.4044, 3.7245, 5.6463], [1.4519, 3.6985, 5.5591], [-3.2973, 3.6796, 7.4198], [-1.6331, 5.5502, 7.4655], [-1.6114, 1.8755, 7.4415], [-1.523, 3.6826, 9.2835], [1.5581, 3.6591, 9.4169], [-0.0256, 7.4131, -0.0216], [-4.9419, 1.849, 7.4215], [-4.9461, -1.8399, 7.4204], [-4.7537, 0.0099, 9.298], [-1.8126, 0.003, 9.292], [0.0041, 7.4107, 3.7158], [1.645, 9.2635, 3.696], [1.637, 5.5692, 3.706], [1.8285, 7.4674, 5.5221], [4.6579, 7.3816, 5.734], [-3.2645, -3.7117, 3.7727], [-1.5787, -1.848, 3.7563], [-1.6262, 9.247, 3.7467], [-8.0322, 3.6917, -1.8406], [-5.0857, 3.684, -1.8668], [-3.298, -3.6754, 7.4252], [-1.6345, -1.8493, 7.4423], [-8.2431, 1.8462, -0.0194], [-8.0837, 3.7362, 1.8432], [-5.0693, 3.6783, 1.8863], [0.0032, -0.0036, -0.0072], [-4.9271, -5.5567, 7.4482], [-4.9355, 5.5458, 7.4372], [-11.342, -0.0095, 1.8468], [-8.3686, -0.0579, 1.8477], [0.0186, -0.0022, 3.7143], [1.6443, 1.8422, 3.6885], [-4.9321, 5.5442, -3.7442], [-4.7615, 7.4042, -1.8698], [-1.8511, 7.4194, -1.851], [0.0179, 0.0049, 7.46], [1.6475, 1.8729, 7.4791], [-4.9161, 5.5411, 0.01], [-4.7719, 7.4066, 1.8885], [-1.8163, 7.408, 1.8627], [-0.0376, -0.0047, 11.1911], [1.6263, 1.839, 11.2167], [-4.9387, 5.5482, 3.7434], [-4.7779, 7.3892, 5.5875], [-1.7891, 7.3917, 5.5967], [3.2612, 3.7104, 3.7066], [-1.6603, -1.8535, 11.1674], [-8.2706, 1.87, 3.7424], [-8.0857, 3.7108, 5.582], [-5.0964, 3.702, 5.5849], [3.2108, 3.8104, 7.4774], [4.8973, 5.5613, 7.4613], [-1.6875, 9.2851, -0.007], [-1.4678, 11.0838, 1.8686], [1.468, 11.0988, 1.8382], [-4.0943, -0.9668, 0.0749]]}}}, "along b": {"the hops in one period of r²SCAN's route, each in some orientation and sense": [15, 15, 11, 9, 8, 7, 3, 3, 7, 8, 9, 11, 15, 15, 11, 9, 8, 7, 3, 3, 7, 8, 9, 11], "limiting hop": {"r²SCAN": 15, "PBEsol": 15, "RPBE": 15}, "migration barrier, eV": {"r²SCAN": 2.01, "PBEsol": 2.05, "RPBE": 1.79, "spread": "0.26 eV, or 13% of their mean size"}, "activation energy, with its formation, eV": {"r²SCAN": 4.04, "PBEsol": 4.04, "RPBE": 3.58, "spread": "0.46 eV, or 12% of their mean size"}, "r²SCAN migration volume": 2.2, "rates": {"r²SCAN unstable mode, i THz": 3.4, "r²SCAN Vineyard prefactor from form 1, in the fixed cell, THz": 38.0, "prefactor with thermal expansion, as used, THz": 110.0, "prefactor in a method with another limiting hop or lowest form, from r²SCAN's vibrations of those, with thermal expansion, as used, THz": {"PBEsol": 75.0}, "log10 of the passages over one such saddle each way, per second, over the number of defects in the lowest form": {"100 °C": {"r²SCAN": -13.1, "PBEsol": -13.9, "RPBE": -10.2, "spread": 3.7}, "300 °C": {"r²SCAN": -3.6, "PBEsol": -4.2, "RPBE": -1.7, "spread": 2.5}, "400 °C": {"r²SCAN": -1.0, "PBEsol": -1.5, "RPBE": 0.6, "spread": 2.1}}}, "log10 of the defect's own diffusion coefficient at 300 °C, in cm²/s": {"r²SCAN": -19.2, "PBEsol": -19.3, "RPBE": -17.1}, "limiting saddle, in r²SCAN": {"moving atoms": [{"element": "Ni", "off the straight line": 0.04, "neighbours": {"Al": "1 at 2.31, 1 at 2.55", "Ni": "2 at 2.32, 1 at 2.38, 1 at 2.65, 1 at 2.70, 1 at 2.73"}}], "structure": {"elements, in order": "Al46Ni81", "positions": [[3.3104, 5.39, 9.2746], [-3.2664, 2.0094, 1.8198], [-3.3081, -0.0007, 3.7064], [-3.3289, -2.0655, 5.5879], [-3.3339, 2.0749, 5.5891], [-6.5968, -3.7381, 3.7494], [-6.5836, -1.6465, 5.5771], [-0.0162, 3.685, -0.0286], [0.0084, 1.7413, 1.9866], [0.0172, 5.7874, 1.8861], [0.02, 3.7528, 3.773], [-0.0018, 1.6653, 5.5934], [0.0013, 5.7731, 5.5973], [0.0151, 3.7374, 7.4321], [-0.0105, 1.6753, 9.2675], [-6.5765, -1.6221, 1.8493], [-3.3108, -0.002, 7.4421], [-3.2958, -2.0695, 9.2824], [-3.2748, 2.0588, 9.3042], [3.48, 7.371, 3.8339], [3.3858, 5.4407, 5.6906], [-3.1638, 1.9398, -1.7696], [-6.5416, 3.6449, -3.6766], [0.0068, 9.0268, 5.5965], [-6.5689, 5.745, -1.8636], [-6.5471, 3.6599, -0.0336], [-6.5696, 1.6235, 1.8349], [-6.5636, 5.7414, 1.8062], [-9.953, -0.0073, -0.0261], [-3.338, 5.3497, 9.2953], [-9.9066, 2.064, 1.8454], [-3.2799, 7.4148, -3.7292], [-3.264, 5.3635, -1.8549], [-3.2264, 9.4906, -1.8558], [-3.27, 7.4132, -0.0034], [-3.3257, 5.3541, 1.8848], [-3.3126, 9.4626, 1.8766], [-3.3371, 7.3958, 3.7375], [-3.3535, 5.3675, 5.5885], [-9.9321, 2.023, -1.8706], [-6.5781, 3.7253, 3.7256], [-6.5822, 1.6676, 5.5781], [-6.626, 7.4411, 7.4212], [0.0035, 11.0843, 0.0045], [0.0242, 9.0149, 1.9011], [-6.5496, 5.6711, -5.4699], [-6.6044, 0.0008, -0.0101], [-4.8924, 1.7992, -0.0263], [1.6594, 5.5893, 7.4385], [-4.7345, -0.0044, 1.774], [-1.7245, 0.002, 1.9017], [-6.5695, 0.0054, 3.7047], [-4.9319, 1.8513, 3.6988], [-4.937, -1.8529, 3.7053], [-4.7822, 0.0053, 5.578], [-1.824, 0.0011, 5.5837], [-3.2741, 3.698, -3.7209], [-8.2275, -1.8399, 3.704], [-1.6701, 1.8869, 11.1269], [-8.0987, -3.6798, 5.5905], [-5.1135, -3.7212, 5.5835], [-3.2686, 3.6986, 0.0154], [-1.637, 5.5647, 0.0195], [-1.5749, 1.8993, 0.1056], [-1.4723, 3.7574, 1.9097], [1.4603, 3.7332, 1.8752], [-3.317, 3.7146, 3.7207], [-1.6618, 5.5714, 3.7499], [-1.671, 1.8721, 3.7602], [-1.5196, 3.7274, 5.5953], [1.5475, 3.7357, 5.5995], [-3.3237, 3.723, 7.4476], [-1.6739, 5.571, 7.4385], [-1.658, 1.8722, 7.4255], [-1.4783, 3.7434, 9.2847], [1.4677, 3.7238, 9.3183], [0.0075, 7.4077, 0.0041], [-4.9402, 1.8444, 7.4679], [-4.9558, -1.8498, 7.4547], [-4.7095, -0.0056, 9.3802], [-1.8178, 0.0004, 9.2722], [0.0074, 7.4032, 3.7481], [1.7423, 9.2038, 3.7737], [1.7122, 5.5866, 3.7653], [1.8073, 7.3967, 5.5997], [5.7472, 6.394, 5.5211], [-3.3141, -3.7089, 3.7245], [-1.6605, -1.869, 3.7577], [-1.6701, 9.2319, 3.7553], [-8.0961, 3.6759, -1.8638], [-5.012, 3.6601, -1.857], [-3.3185, -3.7149, 7.4365], [-1.6438, -1.8709, 7.4223], [-8.2588, 1.8301, -0.0273], [-8.0534, 3.6527, 1.8025], [-5.0965, 3.6795, 1.8504], [-0.1592, 1.6393, -1.9127], [-5.0088, -5.5512, 7.4483], [-5.0621, 5.5594, 7.4302], [-11.3971, 0.0087, 1.8918], [-8.4222, 0.0027, 1.8332], [0.0017, 0.0055, 3.7608], [1.6686, 1.8701, 3.7674], [-4.9067, 5.5451, -3.6914], [-4.7558, 7.4169, -1.8584], [-1.7927, 7.4129, -1.8694], [0.0, 0.0076, 7.4316], [1.6589, 1.8753, 7.433], [-4.9205, 5.5425, -0.0203], [-4.7669, 7.4163, 1.8222], [-1.822, 7.4023, 1.8866], [-0.0262, 0.0217, 11.0546], [1.6012, 1.8289, 11.1832], [-5.0097, 5.5765, 3.7479], [-4.9446, 7.3796, 5.5388], [-1.8285, 7.4007, 5.596], [3.3018, 3.7138, 3.7288], [-1.6468, -1.9273, 11.0169], [-8.217, 1.8578, 3.6995], [-8.0318, 3.7711, 5.5903], [-5.1193, 3.7162, 5.5867], [3.3163, 3.7167, 7.4767], [5.0571, 5.4802, 7.6055], [-1.6314, 9.2518, 0.0237], [-1.4677, 11.0491, 1.9301], [1.4805, 11.0665, 1.889], [-3.0889, -0.0292, -0.1155]]}}}, "along c": {"the hops in one period of r²SCAN's route, each in some orientation and sense": [10, 10, 6, 5, 7, 7, 5, 6], "limiting hop": {"r²SCAN": 10, "PBEsol": 10, "RPBE": 10}, "migration barrier, eV": {"r²SCAN": 1.57, "PBEsol": 1.54, "RPBE": 1.36, "spread": "0.21 eV, or 14% of their mean size"}, "activation energy, with its formation, eV": {"r²SCAN": 3.6, "PBEsol": 3.53, "RPBE": 3.15, "spread": "0.45 eV, or 13% of their mean size"}, "r²SCAN migration volume": 1.4, "rates": {"r²SCAN unstable mode, i THz": 2.6, "r²SCAN Vineyard prefactor from form 1, in the fixed cell, THz": 47.0, "prefactor with thermal expansion, as used, THz": 91.0, "prefactor in a method with another limiting hop or lowest form, from r²SCAN's vibrations of those, with thermal expansion, as used, THz": {"PBEsol": 62.0}, "log10 of the passages over one such saddle each way, per second, over the number of defects in the lowest form": {"100 °C": {"r²SCAN": -7.2, "PBEsol": -7.1, "RPBE": -4.3, "spread": 2.9}, "300 °C": {"r²SCAN": 0.2, "PBEsol": 0.2, "RPBE": 2.0, "spread": 1.8}, "400 °C": {"r²SCAN": 2.2, "PBEsol": 2.2, "RPBE": 3.8, "spread": 1.6}}}, "log10 of the defect's own diffusion coefficient at 300 °C, in cm²/s": {"r²SCAN": -15.9, "PBEsol": -15.7, "RPBE": -14.1}, "limiting saddle, in r²SCAN": {"moving atoms": [{"element": "Ni", "off the straight line": 0.06, "neighbours": {"Ni": "2 at 2.37, 2 at 2.57, 1 at 2.74", "Al": "2 at 2.41, 1 at 2.58, 2 at 2.81"}}], "structure": {"elements, in order": "Al46Ni81", "positions": [[-3.313, -0.1049, 0.0945], [-3.2604, 2.0447, 1.8694], [-3.298, -0.0969, 3.6394], [-3.3142, -2.0909, 5.5379], [-3.2685, 2.0318, 5.558], [-0.0091, 1.6828, 12.9728], [-6.5961, -1.6794, 5.5266], [-0.0008, 3.6959, -0.0448], [0.0427, 1.6497, 1.8679], [0.0342, 5.7613, 1.8671], [-0.0174, 3.6956, 3.8055], [0.0027, 1.6435, 5.6374], [-0.0086, 5.7618, 5.6272], [1.5266, 3.7922, 9.2479], [-0.1196, 1.6194, 9.3658], [-6.7335, -1.5968, 1.9102], [-3.3057, -0.0346, 7.4252], [-3.327, -2.0765, 9.3189], [-3.1149, 2.152, 9.2991], [3.2795, 7.3753, 3.751], [3.2542, 5.3102, 5.6485], [-3.2892, 2.0257, -1.8166], [-6.5291, 3.6969, -3.7331], [0.0351, 9.0533, 5.5883], [-6.5525, 5.7475, -1.8758], [-6.5711, 3.6973, 0.008], [-6.6149, 1.6644, 1.8711], [-6.5925, 5.7495, 1.8704], [-9.8883, 0.0345, -0.0308], [-3.1205, 5.2433, 9.2987], [-9.9053, 2.0892, 1.8631], [-3.3008, 7.4258, -3.7056], [-3.288, 5.356, -1.8274], [-3.3329, 9.5061, -1.7995], [-3.3097, 7.4219, 0.0247], [-3.2676, 5.3376, 1.87], [-3.1817, 9.3924, 1.8571], [-3.2963, 7.4177, 3.7094], [-3.2664, 5.3513, 5.5679], [-9.9003, 2.1054, -1.9235], [-6.58, 3.6977, 3.7236], [-6.5501, 1.6491, 5.5931], [-6.5622, 5.7488, 5.6028], [0.0508, 11.0982, 0.0033], [0.0222, 9.0564, 1.8612], [-6.5242, 5.7497, -5.5952], [-6.6053, 0.0316, -0.0009], [-4.9163, 1.8448, 0.0256], [1.5357, 5.5344, 7.5132], [-4.8827, 0.0137, 1.8745], [-1.701, 0.0166, 1.8618], [-6.6179, 0.0262, 3.7435], [-4.9132, 1.8455, 3.7165], [-4.9955, -1.872, 3.6745], [-4.7631, -0.0129, 5.5513], [-1.8181, -0.0576, 5.5367], [-3.2555, 3.6935, -3.6955], [-8.2873, -1.7977, 3.7954], [-1.7074, 1.7887, 11.2512], [-8.0714, -3.7079, 5.5532], [-5.1652, -3.6974, 5.4477], [-3.2559, 3.6957, 0.0116], [-1.6228, 5.5625, 0.0033], [-1.631, 1.823, 0.0043], [-1.4369, 3.6976, 1.8734], [1.4346, 3.7055, 1.8788], [-3.2378, 3.6958, 3.7372], [-1.618, 5.568, 3.735], [-1.626, 1.8178, 3.7349], [-1.4138, 3.6949, 5.7673], [1.4002, 3.7047, 5.7509], [-3.2662, 3.6945, 7.4063], [-1.6778, 5.6712, 7.3794], [-1.6745, 1.7287, 7.3798], [-0.9269, 3.7051, 8.467], [-0.1977, 3.6971, 10.9266], [0.0244, 7.4025, -0.0162], [-4.8899, 1.8513, 7.4623], [-4.9553, -1.8593, 7.4174], [-4.7396, 0.0173, 9.3169], [-1.8559, -0.0509, 9.3185], [0.0272, 7.4199, 3.7324], [1.7024, 9.258, 3.7075], [1.6244, 5.5473, 3.7645], [1.8223, 7.3943, 5.6256], [4.7488, 7.3554, 5.6478], [-3.2705, -3.6796, 3.6421], [-1.6046, -1.8783, 3.6959], [-1.6188, 9.2714, 3.7262], [-8.0419, 3.7009, -1.8721], [-5.0803, 3.6956, -1.8404], [-3.329, -3.6912, 7.422], [-1.6526, -1.8695, 7.4382], [-8.2476, 1.8803, -0.0204], [-8.082, 3.7071, 1.8614], [-5.078, 3.694, 1.8722], [0.0358, 0.002, -0.0185], [-4.9461, -5.5352, 7.4158], [-4.8867, 5.544, 7.4591], [-11.3135, -0.0099, 1.8615], [-8.4487, 0.0599, 1.8618], [0.0406, -0.0139, 3.7358], [1.6352, 1.8614, 3.7671], [-4.8726, 5.5387, -3.7457], [-4.7647, 7.4051, -1.8421], [-1.8225, 7.4471, -1.8269], [-0.0032, -0.0173, 7.4617], [1.582, 1.8856, 7.556], [-4.9268, 5.5419, 0.0182], [-4.8038, 7.3998, 1.8737], [-1.7699, 7.3874, 1.8624], [-0.0176, -0.0166, 11.1935], [1.6274, 1.8839, 11.0934], [-4.9233, 5.5422, 3.7241], [-4.776, 7.4116, 5.5627], [-1.8128, 7.4614, 5.555], [3.253, 3.7104, 3.7577], [-1.6598, -1.8693, 11.2049], [-8.255, 1.879, 3.7531], [-8.0439, 3.6995, 5.6029], [-5.0778, 3.6962, 5.5658], [3.3094, 3.7187, 7.5246], [4.9786, 5.5261, 7.4822], [-1.61, 9.2648, -0.0028], [-1.4648, 11.1455, 1.8618], [1.5556, 11.0963, 1.8653], [3.3156, 5.4854, 9.3105]]}}}}, "for reference, copper's vacancy, calculated alike": {"migration barrier, eV": {"r²SCAN": 0.81, "PBEsol": 0.82, "RPBE": 0.69}, "activation energy, with its formation, eV": {"r²SCAN": 1.96, "PBEsol": 2.07, "RPBE": 1.68}}, "doubts": ["Some of these results are doubtful; see the notes after them."], "notes_on_the_results": {"doubts": ["The potential's search left paths untried or unsettled that might be lower along a and along b.", "On the potential it also had a lower form that was too wide, deep or tangled to be followed."]}, "run_times": ["r²SCAN relaxation of the crystal, and its stresses in each functional, in our DFT code (8 atoms): 132 s on 16 vCPUs (AMD EPYC).", "r²SCAN relaxation in our DFT code (128 atoms): 7 s on one H200.", "r²SCAN single point, with a search for lower electronic states, in our DFT code (128 atoms): 25 s on one H200.", "PBEsol single point, with a search for lower electronic states, in our DFT code (128 atoms): 14 s on one H200.", "RPBE single point, with a search for lower electronic states, in our DFT code (128 atoms): 18 s on one H200.", "r²SCAN vibrations in our DFT code, 2 runs (128 atoms): 17 to 18 s each on one H200.", "search for forms and paths on a learned potential (127 atoms): 8,475 s on 16 vCPUs (AMD EPYC).", "r²SCAN single points on proposed structures in our DFT code, 11 runs (127 atoms): 234 to 1,782 s each on 16 vCPUs (AMD EPYC, Intel Xeon).", "r²SCAN relaxation in our DFT code, 16 runs (127 atoms): 62 to 250 s each on 16 vCPUs (AMD EPYC, Intel Xeon, Intel Xeon 6975P-C, Intel Xeon Platinum 8488C).", "r²SCAN climbing-image elastic band in our DFT code, 9 runs (127 atoms): 22 to 29 s each on one H100.", "r²SCAN climbing-image elastic band in our DFT code, 10 runs (127 atoms): 402 to 1,323 s each on 16 vCPUs (AMD EPYC, Intel Xeon, Intel Xeon 6975P-C).", "r²SCAN relaxation in our DFT code, 5 runs (127 atoms): 9 to 12 s each on one H100.", "r²SCAN single point, with a search for lower electronic states, in our DFT code, 40 runs (127 atoms): 388 to 1,597 s each on 16 vCPUs (AMD EPYC, AMD EPYC 9755, AMD EPYC 9R45, Intel Xeon, Intel Xeon 6975P-C, Intel Xeon Platinum 8259CL, Intel Xeon Platinum 8375C).", "PBEsol single point, with a search for lower electronic states, in our DFT code, 40 runs (127 atoms): 162 to 682 s each on 16 vCPUs (AMD EPYC, AMD EPYC 9755, Intel Xeon, Intel Xeon 6975P-C, Intel Xeon Platinum 8488C).", "RPBE single point, with a search for lower electronic states, in our DFT code, 40 runs (127 atoms): 167 to 603 s each on 16 vCPUs (AMD EPYC, AMD EPYC 9755, Intel Xeon, Intel Xeon 6975P-C).", "r²SCAN vibrations, for some of the atoms, in our DFT code, 2 runs (127 atoms): 104 to 145 s each on one H100.", "r²SCAN vibrations, for some of the atoms, in our DFT code, 34 runs (127 atoms): 3,176 to 12,681 s each on 16 vCPUs (AMD EPYC, AMD EPYC 9755, AMD EPYC 9R45, Intel Xeon, Intel Xeon 6975P-C, Intel Xeon Platinum 8488C)."]}